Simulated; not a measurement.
{"formula": "Ca3Ir8B6", "space_group": "Fmmm", "property": "orbital make-up of the electronic states", "method": {"name": "r²SCAN, with Löwdin's projections of the states", "program": "our DFT code", "known_error": "In our tests on 61 crystals, our DFT code and VASP agreed within 0.05 eV on a centre and 1 point on a share nine times in ten, but another choice of orbitals often changes a share by 10 to 60% of itself, and typically moves a centre by 0.1 eV, or by 0.3 for an early metal's d and 0.7 for a metal's p."}, "notes": ["Our DFT code projects the states on free atoms' orbitals, made orthogonal by Löwdin's method, and our own script averages over energy, so counts and shares are approximate.", "A shell's centre is the mean energy of the middle 80% of its filled states, over all its element's atoms, and its marks are the means around their 10% and 90% points. Its count includes its share of the bonds, so a formally empty shell has one too.", "Energies are from the Fermi level, and states are counted down to −12 eV, or −17 for B 2p. A shell may have gaps between its marks, so its centre is a mean and needn't be a level. Weight in a distant band can pull a mark far out, and the centre too.", "Densities of states are of both spins, and are converged to about 5%, except beside narrow peaks and in dips. Those at the Fermi level are averaged over about 0.1 eV, so beside a steep edge they take in its tail.", "The rest of the states lies in shells that aren't named, such as most elements' outer s, or in no orbital, as between the atoms. Most metals' empty p shells aren't projected on, so their neighbours' counts and shares take in part of that weight.", "The empty d shell of Ca is projected on for the shares, and not for the counts.", "The d shell of Ca is wide enough to take in part of the neighbours' states, so its weight at the Fermi level can be too high.", "These states are calculated without spin–orbit coupling, which would split Ir 5d."], "values": {"filled_shells": {"Ir 5d": {"electrons_per_atom": 8.0, "centre_eV": -3.49, "lower_mark_eV": -6.8, "upper_mark_eV": -1.2}, "B 2p": {"electrons_per_atom": 2.6, "centre_eV": -4.67, "lower_mark_eV": -7.5, "upper_mark_eV": -1.3}}, "states_at_the_fermi_level_per_eV_per_atom": 0.19, "mean_states_per_eV_per_atom_in_ranges_from_the_fermi_level": {"−1.5 to 0 eV": 0.54, "−0.3 to 0 eV": 0.24, "0 to 0.3 eV": 0.18, "0 to 1.5 eV": 0.19}, "shares_at_the_fermi_level_percent": {"Ir 5d": 56, "B 2p": 20, "Ca 3d": 9, "the rest": 14}, "states_at_the_fermi_level_per_eV_per_atom_of_its_element": {"Ca 3d": 0.098, "Ir 5d": 0.22, "B 2p": 0.11}}, "structure": {"cell": {"a": 5.536, "b": 9.766, "c": 17.113}, "sites": [["Ca", "4a", 0, 0, 0], ["Ca", "8i", 0, 0, 0.1791], ["Ir", "8f", 0.25, 0.25, 0.25], ["Ir", "8i", 0, 0, 0.4139], ["Ir", "16j", 0.25, 0.25, 0.0848], ["B", "8h", 0, 0.3318, 0], ["B", "16m", 0, 0.1572, 0.3275]], "relaxed_in": "r²SCAN", "starting_structure": "a guess, made by putting other elements into another crystal's structure, and relaxing or resizing it with learned potentials"}, "ground_state": {"method": "r²SCAN", "program": "our DFT code", "energy_above_hull_meV_per_atom": 0, "magnetic_order": "none"}, "notes_on_the_results": {"notes": ["Within 1.5 eV of the Fermi level the density of states, per eV and atom and averaged over about 0.1 eV, is highest (1.02) at −1.45 eV. Within 1.5 eV of the Fermi level it is lowest (0.074) at +0.70 eV."]}, "run_times": {"this_property": ["Our DFT code, r²SCAN single point with density of states, 2 runs (17 atoms, 8×8×8 k-mesh, 14×14×14 k-mesh for the density of states): 70 to 71 s each on 16 vCPUs (AMD EPYC).", "Of these, the runs added for the analysis of the shells (methods run: r²SCAN) used 19 vCPU-minutes.", "Of these, the runs added for the analysis of the Fermi level (methods run: r²SCAN) used 19 vCPU-minutes.", "A calculation may also rest on runs that weren't added for it."]}}